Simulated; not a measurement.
{"title": "Electromigration barriers: the Ir interstitial in IrSi", "crystal": {"formula": "IrSi", "structure": "MnP type", "space group": "Pnma (62)", "r²SCAN conventional cell's edges in Å, and its angles": [5.542, 3.253, 6.27, 90.0, 90.0, 90.0]}, "method": "Plane-wave PAW DFT in our DFT code, in a periodic cell of 96 sites, at the perfect crystal's lattice at 0 K, with no spin–orbit coupling or zero-point energy. The learned potential PET-MAD proposed the starting structures, and gives none of the values. Structures and vibrations are r²SCAN's, without spin, with 0.25 eV of Gaussian smearing and k-points about 0.21 Å⁻¹ apart. Energies are single points on an interpolated mesh that is three times as fine, extrapolated from 0.15 eV of smearing to none, each with a search for lower electronic and magnetic states at 0.32 Å⁻¹. PBEsol and RPBE take those structures, scaled to their own volumes of the crystal. The smooth cutoff's middle is 570 eV in r²SCAN and 360 eV in the others. Each energy is corrected to zero pressure, by r²SCAN's stress and bulk modulus.", "lab_check": "This method missed its lab check. The main method differed from the measured values of 12 energies of vacancies' formation and migration by 12% on average; 5 elements' activation energies of self-diffusion by 3% on average; 5 elements' diffusion coefficients at high temperatures by a factor of 6.9 on average (all too low); 7 tracers' activation energies in compounds by 27% on average (5 too high); and 4 tracers' diffusion coefficients in compounds by a factor of 110 on average (all too low). Those are in Al, Co, Cu, Mo, MoSi2, Ni2Si, Ni3Al, NiAl, TiAl and W, and we found no firm value for Ru, Rh or Ir. Only the compounds' tracers were outside our limits. Compounds were taken as exactly stoichiometric, though a slight excess of one element can move their energies by more than these misses.", "our_tests": "In r²SCAN, in five or six crystals of high symmetry, cells of over twice the size moved 24 single defects' formation energies by 2% on average (0.13 eV at most), and 10 vacancies' barriers by 2% (0.08 eV). One of those cells' 9 searches for an interstitial missed its lowest form, by 0.2 eV. Denser k-points moved such energies by under 1% on average, and prefactors by up to threefold. A second search, on another potential, repeated 20 of 20 defects' barriers, and VASP's single points differed on 13 by under 1% on average (0.04 eV at most). A search can still miss a lower form or route. ", "about": "As this defect travels it carries 1 Ir atom with it. A migration barrier is the highest saddle of the lowest route found on which the defect advances without end, over the lowest form that has the same atoms, which needn't lie on that route. How much it carries depends on its number too, so the activation energy adds its formation energy, with atoms taken from or given to the bulk. That is an effective energy at 300 °C, with the chemical potentials that the bulk's single defects set at the exact composition. Rates are from classical harmonic transition-state theory, with the forms in equilibrium with each other, and are poor for barriers under about 0.15 eV. All methods use r²SCAN's vibrations of all the free atoms, in which any mode under 0.7 THz counts as that, but for a saddle's unstable one. Diffusion is that of a walk on the listed hops. A hop with no prefactor of its own takes that of r²SCAN's limiting one, and a form with no vibrations of its own takes the entropy of r²SCAN's lowest. The walk's count of parallel paths can be threefold off. The temperatures stand for a working chip, an accelerated test and the hottest step in making its wiring, at zero pressure. The current's force isn't calculated here. Lengths are in Å, volumes in Å³, charges in e and moments in μB. Bader charges are rough, and are left out where the program found their basins unstable.", "search": {"about": "The potential tried the extra atom's hops, alone and in exchange with a neighbour. The defect could have at most two further misplaced atoms or empty sites, within about 5 Å. It sought no saddle over 7 eV. r²SCAN screened the likely hops by single points, and refined the lowest routes by climbing-image elastic bands.", "on the potential": {"forms": 9, "elastic bands": 530}, "in r²SCAN": {"single points": 25, "relaxations": 8, "elastic bands": 12}}, "supercell": [[0.0, -9.7603, 6.2696], [0.0, 9.7603, 6.2696], [-11.0834, 0.0, -6.2696]], "perfect crystal, in r²SCAN": {"Si": {"mean Bader charge": 1.32, "mean Bader volume": 8.9}, "Ir": {"mean Bader charge": -1.32, "mean Bader volume": 19.3}}, "forms, with energies over each method's lowest": [{"form": 1, "energy, eV": {"r²SCAN": 0.0, "PBEsol": 0.0, "RPBE": 0.0}, "in r²SCAN": {"parts": [{"part": "Ir interstitial", "neighbours": {"Si": "1 at 2.26, 1 at 2.28, 1 at 2.30, 1 at 2.35", "Ir": "2 at 2.63, 1 at 2.66, 1 at 2.68, 1 at 2.73, 1 at 2.78"}, "Bader charge": -1.86, "Bader volume": 18.2}], "other atoms far off any site, with that distance": [["Si", 0.63]], "structure": {"elements, in order": "Si48Ir49", "positions": [[-4.56, -2.3904, 3.5397], [-0.9997, -0.8499, 2.7139], [-1.786, -2.4498, 5.9114], [-3.7891, -0.7983, 0.3701], [-4.5151, 7.2934, 3.4826], [-0.9656, -0.8442, 8.9925], [-1.7867, 7.3221, 5.8856], [-3.7956, -0.778, 6.6663], [-4.521, 0.7949, 3.5203], [-1.0102, 2.4447, 2.696], [-1.6706, 0.7871, 5.861], [-3.7652, 2.413, 0.395], [-4.5594, -8.9691, 3.5805], [-1.0152, 2.512, 9.0478], [-1.7427, 0.7997, -0.4426], [-3.7613, 2.3837, 6.662], [-4.5177, 4.0366, 3.5802], [-1.091, -4.1031, 9.0379], [-1.8358, 4.0663, 5.8704], [-3.7651, -4.0665, 6.7079], [-4.5076, -5.6778, 3.5219], [-1.0888, -4.0451, 2.7356], [-1.8257, -5.6632, 5.8757], [-3.7749, 5.7059, 6.7166], [-10.0817, 4.1493, -2.8556], [-6.4419, -4.0946, 2.7417], [-7.2297, 4.1238, -0.3434], [-9.3278, -4.1163, 0.3146], [-10.076, -2.516, 3.5511], [-6.6457, -0.7726, 2.7069], [-7.2751, -2.4792, 5.858], [-9.4073, -0.9241, 1.0126], [-10.1294, 0.8153, -2.7751], [-6.5438, -7.307, 2.7612], [-7.0621, 0.7723, -0.6212], [-9.3397, -7.2644, 0.3803], [-10.088, 0.8609, 3.7121], [-6.5457, 2.4449, 2.7787], [-7.3533, 0.8248, 5.8211], [-9.3438, 2.7583, 0.4232], [-10.0901, 4.1224, 3.5009], [-6.4624, 5.6861, 2.7539], [-7.2434, -5.6673, -0.3716], [-9.3381, 5.6911, 0.3069], [-10.0561, -2.5785, -2.8701], [-6.577, 8.916, 2.6832], [-7.2912, -2.4989, -0.3344], [-9.2723, -0.8275, 6.7315], [-11.0744, 7.2593, 1.2401], [-5.5554, -0.7775, 4.9871], [-2.7716, -2.3779, 1.858], [-2.7675, -0.8258, 4.4341], [-11.0514, -2.6091, 1.2919], [-5.5329, -0.9497, -1.2974], [-2.7393, -2.393, 8.1214], [-2.755, 8.9113, 4.4152], [-11.0955, 0.7927, -5.0059], [-5.5366, 2.3948, 4.9947], [-2.7773, 0.7893, 1.8318], [-2.76, 2.3764, 4.4211], [-11.1339, 0.8977, 1.404], [-5.541, 2.5271, -1.2713], [-2.786, 0.8, 8.1384], [-2.7829, -7.3039, 4.4327], [-11.095, -5.6365, 1.2532], [-5.5331, 5.7009, 5.0201], [-2.7695, 4.0216, 1.872], [-2.8087, 5.7284, 4.4295], [-11.0917, 4.1532, 1.2717], [-5.526, -4.0559, 5.0001], [-2.7612, 4.0226, 8.1253], [-2.8068, -4.0175, 4.4217], [-5.4937, -5.7568, 1.2854], [-0.0549, 5.6328, 4.9684], [-8.2724, -5.6679, 1.8122], [-8.3084, -4.115, 4.3972], [-5.5275, -2.3875, 1.3148], [0.0319, -0.9081, 11.2505], [-8.2642, -2.6991, 1.9021], [-8.3111, -0.9161, 4.428], [-5.5855, 0.8291, 7.59], [-0.0161, 2.6621, 4.9383], [-8.3427, -8.8183, 1.8647], [-8.3237, 2.7608, -1.9268], [-5.5809, 0.8342, 1.2691], [-0.0227, -7.165, 5.0114], [-8.3949, 1.0256, 2.0257], [-8.3227, 2.5951, 4.4491], [-5.5029, 4.0216, 1.3236], [-0.051, -4.0367, 4.9639], [-8.2622, 4.181, 1.8864], [-8.306, -4.0877, -1.8765], [-5.5019, -2.4409, 7.5334], [-0.0061, -1.1099, 4.897], [-8.2693, 7.1596, 1.7815], [-8.2822, -1.2067, -2.0141], [1.7245, 0.6998, 5.7066]]}}}, {"form": 2, "energy, eV": {"r²SCAN": 1.56, "PBEsol": 1.56, "RPBE": 1.51}, "in r²SCAN": {"parts": ["Ir on Si's site", {"part": "Si interstitial", "neighbours": {"Ir": "1 at 2.25, 2 at 2.42, 2 at 2.44, 1 at 2.47, 1 at 2.86", "Si": "2 at 2.39, 1 at 2.46"}}], "the parts' distances from each other, from an antisite's lattice site": [2.01]}}, {"form": 3, "energy, eV": {"r²SCAN": 1.7, "PBEsol": 1.86, "RPBE": 1.59}, "in r²SCAN": {"parts": [{"part": "Ir interstitial", "neighbours": {"Si": "3 at 2.23", "Ir": "1 at 2.35"}}], "dumbbell": "Ir and Si share Si's site, 2.22 Å apart along about ⟨101⟩.", "other atoms far off any site, with that distance": [["Si", 0.97], ["Ir", 0.91]]}}, {"form": 4, "energy, eV": {"r²SCAN": 2.11, "PBEsol": 2.16, "RPBE": 1.96}, "in r²SCAN": {"parts": [{"part": "Ir interstitial", "neighbours": {"Si": "1 at 2.26, 1 at 2.41, 1 at 2.47, 1 at 2.59", "Ir": "1 at 2.40, 1 at 2.48, 1 at 2.66, 1 at 2.89"}}], "other atoms far off any site, with that distance": [["Ir", 0.91], ["Ir", 0.6]]}}], "hops, with energies likewise": [{"hop": 1, "from form": 1, "to form": 1, "moves": ["Si goes 0.63 Å", "Si goes 0.63 Å"], "saddle, eV": {"r²SCAN": 0.06, "PBEsol": 0.05, "RPBE": 0.06}}, {"hop": 2, "from form": 1, "to form": 2, "moves": ["Ir goes 1.72 Å, from off the sites to Si's site", "Si goes 1.4 Å, from Si's site to off the sites"], "saddle, eV": {"r²SCAN": 1.8, "PBEsol": 1.78, "RPBE": 1.7}, "r²SCAN Vineyard prefactor from form 1, THz": 5.3, "note": "To within 0.15 Å, its saddle is also that of hop 3, and they share its rate in the diffusion."}, {"hop": 3, "from form": 1, "to form": 2, "moves": ["Si goes 2.01 Å, from Si's site to off the sites", "Ir goes 1.93 Å, from off the sites to Si's site"], "saddle, eV": {"r²SCAN": 1.8, "PBEsol": 1.78, "RPBE": 1.7}, "r²SCAN Vineyard prefactor from form 1, THz": 5.3, "note": "To within 0.15 Å, its saddle is also that of hop 2, and they share its rate in the diffusion."}, {"hop": 4, "from form": 3, "to form": 2, "moves": ["Si goes 1.25 Å", "Ir goes 0.95 Å, from off the sites to Si's site"], "saddle, eV": {"r²SCAN": 1.83, "PBEsol": 1.88, "RPBE": 1.69}}, {"hop": 5, "from form": 1, "to form": 3, "moves": ["Ir goes 1.44 Å"], "saddle, eV": {"r²SCAN": 2.13, "PBEsol": 2.15, "RPBE": 1.93}, "r²SCAN Vineyard prefactor from form 1, THz": 59.0, "note": "To within 0.15 Å, its saddle is also that of this hop in another orientation, and they share its rate in the diffusion."}, {"hop": 6, "from form": 4, "to form": 3, "moves": ["Ir goes 0.78 Å", "Ir goes 0.72 Å along about ⟨011⟩"], "saddle, eV": {"r²SCAN": 2.12, "PBEsol": 2.2, "RPBE": 1.96}}, {"hop": 7, "from form": 3, "to form": 1, "moves": ["Ir goes 1.81 Å along about ⟨20-1⟩", "Ir goes 1.34 Å along about ⟨001⟩, from off the sites to Ir's site"], "saddle, eV": {"r²SCAN": 2.18, "PBEsol": 2.18, "RPBE": 2.01}, "r²SCAN Vineyard prefactor from form 1, THz": 42.0, "note": "To within 0.15 Å, its saddle is also that of this hop in another orientation, and they share its rate in the diffusion."}, {"hop": 8, "from form": 4, "to form": 1, "moves": ["Ir goes 1.22 Å"], "saddle, eV": {"r²SCAN": 2.19, "PBEsol": 2.19, "RPBE": 2.02}, "r²SCAN Vineyard prefactor from form 1, THz": 6.2}], "directions": {"along a": {"the hops in one period of r²SCAN's route, each in some orientation and sense": [7, 5, 7, 5], "limiting hop": {"r²SCAN": 7, "PBEsol": 7, "RPBE": 7}, "migration barrier, eV": {"r²SCAN": 2.18, "PBEsol": 2.18, "RPBE": 2.01, "spread": "0.17 eV, or 8% of their mean size"}, "r²SCAN migration volume": 2.0, "rates": {"r²SCAN unstable mode, i THz": 2.0, "r²SCAN Vineyard prefactor from form 1, in the fixed cell, THz": 42.0, "prefactor with thermal expansion, as used, THz": 100.0, "log10 of the passages over one such saddle each way, per second, over the number of defects in the lowest form": {"100 °C": {"r²SCAN": -15.4, "PBEsol": -15.5, "RPBE": -13.2, "spread": 2.3}, "300 °C": {"r²SCAN": -5.1, "PBEsol": -5.2, "RPBE": -3.7, "spread": 1.5}, "400 °C": {"r²SCAN": -2.3, "PBEsol": -2.3, "RPBE": -1.1, "spread": 1.2}}}, "log10 of the defect's own diffusion coefficient at 300 °C, in cm²/s": {"r²SCAN": -20.5, "PBEsol": -20.6, "RPBE": -19.0}, "limiting saddle, in r²SCAN": {"moving atoms": [{"element": "Ir", "off the straight line": 0.05, "neighbours": {"Si": "2 at 2.26, 1 at 2.47, 1 at 2.67", "Ir": "1 at 2.45, 2 at 2.58, 1 at 2.74"}, "Bader charge": -1.26, "Bader volume": 17.6}, {"element": "Ir", "off the straight line": 0.07, "neighbours": {"Si": "2 at 2.25, 1 at 2.28", "Ir": "1 at 2.45, 1 at 2.74, 1 at 2.78"}, "Bader charge": -1.32, "Bader volume": 19.4}], "structure": {"elements, in order": "Si48Ir49", "positions": [[-4.5298, -2.4416, 3.5118], [-1.1183, -0.5638, 2.6876], [-1.7734, -2.4414, 5.8666], [-3.7471, -0.8424, 0.4217], [-4.5383, 7.3187, 3.5344], [-1.0396, -0.8131, 8.993], [-1.6414, 7.3188, 5.9278], [-3.7995, -0.8417, 6.6697], [-4.5535, 0.7715, 3.5658], [-1.0779, 2.5308, 2.7349], [-1.8036, 0.7984, 5.8613], [-3.7932, 2.4907, 0.4067], [-4.5361, -8.974, 3.5691], [-1.078, 2.3466, 9.0046], [-1.8576, 0.8507, -0.4034], [-3.7933, 2.3869, 6.6764], [-4.536, 4.0914, 3.5684], [-1.0393, -4.0695, 8.9928], [-1.8573, 4.0269, 5.8666], [-3.7994, -4.0411, 6.6697], [-4.5535, -5.654, 3.5653], [-1.1181, -4.3192, 2.6877], [-1.8034, -5.6811, 5.8616], [-3.7472, 5.7198, 6.6911], [-10.0124, 3.9654, -2.8526], [-6.5704, -4.029, 2.7688], [-7.2585, 4.0404, -0.3913], [-9.3129, -4.0889, 0.3921], [-10.1339, -2.4413, 3.5763], [-6.5701, -0.8538, 2.7687], [-7.3051, -2.4413, 5.8903], [-9.3129, -0.7938, 0.3918], [-10.0979, 0.8715, -2.7957], [-6.4541, -7.2931, 2.7513], [-7.2041, 0.8713, -0.3434], [-9.3177, -7.2459, 0.3186], [-10.0123, 0.9122, 3.417], [-6.4542, 2.4103, 2.7513], [-7.2581, 0.8372, 5.8783], [-9.3176, 2.3629, 0.3184], [-10.0977, 4.0059, 3.474], [-6.5686, 5.6834, 2.7364], [-7.2045, -5.7542, -0.3431], [-9.2738, 5.3579, 0.4821], [-9.4986, -2.4415, -2.2607], [-6.5685, 8.9543, 2.7366], [-7.3061, -2.4415, -0.4739], [-9.2736, -0.4803, 6.7515], [-5.5682, -0.8721, 5.0021], [-2.6825, -2.4417, 1.8639], [-2.7951, -0.8164, 4.4291], [-11.0815, -2.4409, 1.2742], [-5.5489, -0.8436, -1.2679], [-2.7679, -2.4413, 8.1213], [-2.784, 8.8737, 4.4571], [-11.0826, 1.0398, -5.0415], [-5.5299, 2.4306, 5.0106], [-2.794, 0.8787, 1.8453], [-2.8092, 2.3995, 4.4252], [-11.0672, 0.7707, 1.1906], [-5.5299, 2.448, -1.2591], [-2.7671, 0.7618, 8.1468], [-2.8093, -7.2814, 4.4252], [-11.0671, -5.6536, 1.1907], [-5.5489, 5.7205, 5.0016], [-2.7669, 4.1157, 1.8769], [-2.7839, 5.7636, 4.4569], [-11.0824, 3.8373, 1.2281], [-5.5684, -4.0111, 5.0022], [-2.7939, 3.9989, 8.1149], [-2.7951, -4.0666, 4.4291], [-5.5114, -5.6194, 1.3233], [-0.0742, 5.3168, 4.875], [-8.2675, -5.7068, 1.8452], [-8.3569, -4.0958, 4.4611], [-5.5222, -2.4416, 1.2969], [-0.0742, -0.4392, 11.1446], [-8.3269, -2.4412, 1.8277], [-8.3567, -0.7866, 4.4611], [-5.521, 0.7868, 7.5665], [-0.0417, 2.4502, 4.919], [-8.2674, -8.7177, 1.8799], [-8.2918, 2.4409, -1.8467], [-5.5114, 0.7367, 1.3233], [-0.0417, -7.3329, 4.919], [-8.2675, 0.8238, 1.845], [-8.2919, 2.4366, 4.4229], [-5.521, 4.0905, 1.2969], [-0.0131, -4.0553, 4.8788], [-8.2674, 3.8347, 1.8799], [-8.3063, -4.3427, -1.8584], [-5.5507, -2.4414, 7.578], [-0.0131, -0.8278, 4.8786], [-8.314, 7.3189, 1.8766], [-8.3063, -0.5402, -1.8584], [-11.0185, 7.3189, 2.31], [-10.2792, 7.319, -0.0278]]}}}, "along b": {"the hops in one period of r²SCAN's route, each in some orientation and sense": [3, 3, 1], "limiting hop": {"r²SCAN": 3, "PBEsol": 3, "RPBE": 3}, "migration barrier, eV": {"r²SCAN": 1.8, "PBEsol": 1.78, "RPBE": 1.7, "spread": "0.11 eV, or 6% of their mean size"}, "r²SCAN migration volume": -1.6, "rates": {"r²SCAN unstable mode, i THz": 1.4, "r²SCAN Vineyard prefactor from form 1, in the fixed cell, THz": 5.3, "prefactor with thermal expansion, as used, THz": 2.7, "log10 of the passages over one such saddle each way, per second, over the number of defects in the lowest form": {"100 °C": {"r²SCAN": -11.9, "PBEsol": -11.6, "RPBE": -10.5, "spread": 1.4}, "300 °C": {"r²SCAN": -3.4, "PBEsol": -3.2, "RPBE": -2.5, "spread": 0.9}, "400 °C": {"r²SCAN": -1.1, "PBEsol": -0.9, "RPBE": -0.3, "spread": 0.8}}}, "log10 of the defect's own diffusion coefficient at 300 °C, in cm²/s": {"r²SCAN": -19.0, "PBEsol": -18.8, "RPBE": -18.1}, "limiting saddle, in r²SCAN": {"moving atoms": [{"element": "Si", "off the straight line": 0.13, "neighbours": {"Ir": "1 at 2.27, 1 at 2.30, 2 at 2.39, 1 at 2.42, 1 at 2.54", "Si": "1 at 2.49, 1 at 2.50, 1 at 2.59"}, "Bader charge": 1.71, "Bader volume": 6.5}, {"element": "Ir", "off the straight line": 0.16, "neighbours": {"Si": "1 at 2.27, 1 at 2.29, 1 at 2.64, 1 at 2.72", "Ir": "1 at 2.57, 1 at 2.65, 1 at 2.69, 1 at 2.78"}, "Bader charge": -1.03, "Bader volume": 18.0}], "structure": {"elements, in order": "Si48Ir49", "positions": [[-4.4789, -2.4594, 3.5545], [-0.996, -0.7641, 2.7068], [-1.8085, -2.3823, 5.8641], [-3.7497, -0.8479, 0.3991], [-4.5338, 7.2998, 3.5115], [-1.0514, -0.928, 9.1041], [-1.8011, 7.2331, 5.9047], [-3.7469, -0.789, 6.6818], [-4.5385, 0.7914, 3.5938], [-1.0707, 2.4706, 2.664], [-1.7521, 0.8832, 5.9204], [-3.787, 2.4262, 0.4019], [-4.5693, -8.9171, 3.5817], [-1.0398, 2.4158, 9.0102], [-1.7772, 0.7927, -0.4349], [-3.8587, 2.4435, 6.6975], [-4.5874, 4.0457, 3.5293], [-1.0611, -4.0819, 8.9807], [-1.7489, 4.0402, 5.9152], [-3.7779, -4.067, 6.6681], [-4.4992, -5.6091, 3.4369], [-1.0172, -4.0106, 2.7948], [-1.782, -5.693, 5.8689], [-3.7604, 5.7034, 6.6493], [-10.0787, 4.1261, -2.8821], [-6.5381, -4.0291, 2.7657], [-7.3707, 3.9088, -0.3893], [-9.3403, -3.9776, 0.2835], [-10.0867, -2.5541, 3.4857], [-6.4851, -0.9491, 2.8525], [-7.2672, -2.5673, 5.967], [-9.3275, -0.7985, 0.3809], [-10.0578, 0.9378, -2.8347], [-6.4595, -7.2645, 2.5315], [-6.9618, 0.9536, -0.507], [-9.2784, -7.2818, 0.4097], [-10.0721, 0.595, 3.8299], [-6.5421, 2.3444, 2.6858], [-7.3424, 0.7346, 5.7859], [-9.6123, 2.3685, 2.127], [-10.1477, 4.2121, 3.7085], [-6.507, 5.6939, 2.7316], [-7.3153, -5.6582, -0.4699], [-9.3425, 5.7203, 0.3779], [-10.0741, -2.3093, -2.7204], [-6.557, 8.9414, 2.7769], [-7.3337, -2.3762, -0.4669], [-9.3439, -0.8841, 6.6734], [-11.0699, 7.2876, 1.3144], [-5.5278, -0.9041, 5.0186], [-2.7433, -2.4523, 1.8758], [-2.7555, -0.719, 4.4371], [-11.0834, -2.4344, 1.2728], [-5.5548, -0.8892, -1.2776], [-2.7695, -2.4409, 8.1266], [-2.8036, 8.8665, 4.4456], [-11.0939, 0.8546, -5.0323], [-5.6061, 2.4317, 4.9993], [-2.7793, 0.7876, 1.848], [-2.8307, 2.4869, 4.4244], [-11.0985, 0.617, 1.436], [-5.4992, 2.6474, -1.3267], [-2.7843, 0.8404, 8.1461], [-2.7509, -7.2963, 4.4297], [-11.0923, -5.6326, 1.2182], [-5.5634, 5.7204, 4.952], [-2.7959, 4.0672, 1.8456], [-2.7976, 5.6199, 4.4219], [-11.0411, 4.1832, 1.4012], [-5.5465, -4.0779, 4.9961], [-2.7369, 4.0548, 8.1054], [-2.7795, -4.075, 4.4233], [-5.5154, -5.5242, 1.2112], [-0.0311, 5.5964, 4.9842], [-8.2884, -5.4682, 1.7185], [-8.3275, -4.1361, 4.4219], [-5.5099, -2.4429, 1.2799], [-0.0441, -1.077, 11.3262], [-8.2871, -2.4733, 1.8009], [-8.3298, -1.1138, 4.4945], [-5.5536, 0.7069, 7.5428], [-0.0555, 2.5649, 4.8601], [-8.3165, -9.0367, 1.7545], [-8.2778, 2.687, -2.2791], [-5.5217, 0.6315, 1.3308], [0.0234, -7.3312, 4.9914], [-8.298, 0.374, 2.1713], [-8.341, 2.4628, 4.3193], [-5.556, 4.0427, 1.2969], [-0.0413, -3.8649, 5.0037], [-8.2698, 4.2111, 1.8126], [-8.3371, -4.0488, -1.9091], [-5.515, -2.4303, 7.5752], [-0.0097, -0.6351, 4.9629], [-8.2845, 7.3472, 1.9218], [-8.3358, -0.5309, -1.8112], [2.0537, 1.795, 6.2758]]}}}, "along c": {"the hops in one period of r²SCAN's route, each in some orientation and sense": [7, 3, 4, 7, 3, 4], "limiting hop": {"r²SCAN": 7, "PBEsol": 7, "RPBE": 7}, "energies and rates": "the same as along a", "log10 of the defect's own diffusion coefficient at 300 °C, in cm²/s": {"r²SCAN": -20.3, "PBEsol": -20.4, "RPBE": -18.9}}}, "for reference, copper's vacancy, calculated alike": {"migration barrier, eV": {"r²SCAN": 0.81, "PBEsol": 0.82, "RPBE": 0.69}}, "doubts": ["Some of these results are doubtful; see the notes after them."], "notes_on_the_results": {"doubts": ["The potential's search left paths untried or unsettled that might be lower along a and along c.", "The crystal distorts easily: one vacancy or antisite can shift half of the bulk cell's atoms by about 0.05 Å or more, so its defects' energies and entropies may depend on the cell more than most crystals' do."]}, "run_times": ["r²SCAN relaxation of the crystal, and its stresses in each functional, in our DFT code (8 atoms): 102 s on 16 vCPUs (AMD EPYC).", "r²SCAN relaxation in our DFT code (96 atoms): 24 s on 16 vCPUs (AMD EPYC).", "r²SCAN single point, with a search for lower electronic states, in our DFT code (96 atoms): 620 s on 16 vCPUs (AMD EPYC).", "PBEsol single point, with a search for lower electronic states, in our DFT code, 11 runs (96 to 97 atoms): 13 to 23 s each on one H200.", "RPBE single point, with a search for lower electronic states, in our DFT code, 13 runs (96 to 97 atoms): 13 to 21 s each on one H200.", "r²SCAN vibrations in our DFT code, 7 runs (96 to 97 atoms): 27 to 1,323 s each on one H200.", "search for forms and paths on a learned potential (97 atoms): 9,480 s on 16 vCPUs (AMD EPYC).", "r²SCAN single points on proposed structures in our DFT code, 4 runs (97 atoms): 10 to 23 s each on one H200.", "r²SCAN single points on proposed structures in our DFT code (97 atoms): 19 s on one H100.", "r²SCAN relaxation in our DFT code, 8 runs (97 atoms): 11 to 18 s each on one H200.", "r²SCAN climbing-image elastic band in our DFT code, 11 runs (97 atoms): 32 to 65 s each on one H200.", "r²SCAN climbing-image elastic band in our DFT code (97 atoms): 83 s on one H100.", "r²SCAN single point, with a search for lower electronic states, in our DFT code, 12 runs (97 atoms): 21 to 32 s each on one H200.", "PBEsol single point, with a search for lower electronic states, in our DFT code, 2 runs (97 atoms): 15 to 17 s each on one H100.", "r²SCAN vibrations, for some of the atoms, in our DFT code, 4 runs (97 atoms): 5,393 to 6,063 s each on 16 vCPUs (AMD EPYC).", "r²SCAN vibrations, for some of the atoms, in our DFT code, 3 runs (97 atoms): 208 to 227 s each on one H100."]}